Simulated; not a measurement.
{"series": "Ordered monolayers: R–PO(OH)₂ → RPO₃* + H₂; bare TiN(100); 3.74 molecules per nm²", "what_changes": "the tail", "about": "These values are gathered from the members' own records, and the series may have further members that aren't given here. A pair of members is compared in the methods that have both. The methods disagree on it if two put it in opposite orders, each by more than any stated margin, and it's otherwise too close to tell if one is within that margin. Signs are counted likewise. A percentage is null where the mean size is within the margin. Agreement between methods doesn't show that they're right.", "quantities": [{"quantity": "the energy of the equation, per molecule, in eV", "methods_and_checks": ["Plane-wave PAW DFT in VASP 6.6.1, at 0 K with no vibrations. rev-vdW-DF2 relaxed the structures, and r²SCAN+rVV10, optB88-vdW and BEEF-vdW are single points on those. These calculations missed our marks against measured monolayers, as their changes of work function are off by 69 to 87%, mostly too negative, and their energies are unchecked. A second, harder search of 55 random layers found a packing over 0.1 eV lower for 3 of them, by up to 0.3 eV (16%). It moved their changes of work function, which depend strongly on the packing, by about 0.14 eV (12%) on average, and by up to 1.6 eV."], "members": [{"member": "R = butyl", "rev-vdW-DF2": -2.95, "r²SCAN+rVV10": -3.34, "optB88-vdW": -3.33, "BEEF-vdW": -2.53}, {"member": "R = phenyl", "rev-vdW-DF2": -2.99, "r²SCAN+rVV10": -3.39, "optB88-vdW": -3.38, "BEEF-vdW": -2.58}, {"member": "R = octyl", "rev-vdW-DF2": -3.26, "r²SCAN+rVV10": -3.66, "optB88-vdW": -3.78, "BEEF-vdW": -2.83}, {"member": "R = 1H,1H,2H,2H-perfluorodecyl", "rev-vdW-DF2": -3.58, "r²SCAN+rVV10": -4.22, "optB88-vdW": -4.36, "BEEF-vdW": -3.47}, {"member": "R = dodecyl", "rev-vdW-DF2": -3.6, "r²SCAN+rVV10": -3.99, "optB88-vdW": -4.26, "BEEF-vdW": -3.14}, {"member": "R = octadecyl", "rev-vdW-DF2": -4.12, "r²SCAN+rVV10": -4.5, "optB88-vdW": -4.99, "BEEF-vdW": -3.54}], "agreement": {"margin": 0.1, "all methods": {"on_each_member's_sign": {"agree": 6, "disagree": 0}, "on_each_pair's_order": {"agree": 12, "disagree": 0, "too_close_to_tell": 3}}, "r²SCAN+rVV10 against rev-vdW-DF2": {"on_each_member's_sign": {"agree": 6, "disagree": 0}, "on_each_pair's_order": {"agree": 13, "disagree": 0, "too_close_to_tell": 2}, "mean_difference": -0.433, "mean_absolute_difference_as_percent_of_the_mean_size": 12.7, "mean_absolute_difference_in_changes_between_members_as_percent_of_their_mean_size": 16.8}, "optB88-vdW against rev-vdW-DF2": {"on_each_member's_sign": {"agree": 6, "disagree": 0}, "on_each_pair's_order": {"agree": 13, "disagree": 0, "too_close_to_tell": 2}, "mean_difference": -0.6, "mean_absolute_difference_as_percent_of_the_mean_size": 17.6, "mean_absolute_difference_in_changes_between_members_as_percent_of_their_mean_size": 47.0}, "BEEF-vdW against rev-vdW-DF2": {"on_each_member's_sign": {"agree": 6, "disagree": 0}, "on_each_pair's_order": {"agree": 12, "disagree": 0, "too_close_to_tell": 3}, "mean_difference": 0.402, "mean_absolute_difference_as_percent_of_the_mean_size": 11.8, "mean_absolute_difference_in_changes_between_members_as_percent_of_their_mean_size": 31.4}}}, {"quantity": "the change of work function, in eV", "methods_and_checks": ["Plane-wave PAW DFT in VASP 6.6.1, at 0 K with no vibrations. rev-vdW-DF2 relaxed the structures, and r²SCAN+rVV10, optB88-vdW and BEEF-vdW are single points on those. These calculations missed our marks against measured monolayers, as their changes of work function are off by 69 to 87%, mostly too negative, and their energies are unchecked. A second, harder search of 55 random layers found a packing over 0.1 eV lower for 3 of them, by up to 0.3 eV (16%). It moved their changes of work function, which depend strongly on the packing, by about 0.14 eV (12%) on average, and by up to 1.6 eV."], "members": [{"member": "R = butyl", "rev-vdW-DF2": 0.61, "r²SCAN+rVV10": 0.82, "optB88-vdW": 0.65, "BEEF-vdW": 0.77}, {"member": "R = phenyl", "rev-vdW-DF2": 0.37, "r²SCAN+rVV10": 0.57, "optB88-vdW": 0.41, "BEEF-vdW": 0.54}, {"member": "R = octyl", "rev-vdW-DF2": 0.66, "r²SCAN+rVV10": 0.87, "optB88-vdW": 0.7, "BEEF-vdW": 0.82}, {"member": "R = 1H,1H,2H,2H-perfluorodecyl", "rev-vdW-DF2": 2.72, "r²SCAN+rVV10": 2.95, "optB88-vdW": 2.79, "BEEF-vdW": 2.93}, {"member": "R = dodecyl", "rev-vdW-DF2": 0.64, "r²SCAN+rVV10": 0.84, "optB88-vdW": 0.69, "BEEF-vdW": 0.8}, {"member": "R = octadecyl", "rev-vdW-DF2": 0.63, "r²SCAN+rVV10": 0.83, "optB88-vdW": 0.67, "BEEF-vdW": 0.8}], "agreement": {"margin": 0.3, "all methods": {"on_each_member's_sign": {"agree": 6, "disagree": 0}, "on_each_pair's_order": {"agree": 5, "disagree": 0, "too_close_to_tell": 10}}, "r²SCAN+rVV10 against rev-vdW-DF2": {"on_each_member's_sign": {"agree": 6, "disagree": 0}, "on_each_pair's_order": {"agree": 5, "disagree": 0, "too_close_to_tell": 10}, "mean_difference": 0.208, "mean_absolute_difference_as_percent_of_the_mean_size": 22.2, "mean_absolute_difference_in_changes_between_members_as_percent_of_their_mean_size": 1.6}, "optB88-vdW against rev-vdW-DF2": {"on_each_member's_sign": {"agree": 6, "disagree": 0}, "on_each_pair's_order": {"agree": 5, "disagree": 0, "too_close_to_tell": 10}, "mean_difference": 0.0467, "mean_absolute_difference_as_percent_of_the_mean_size": 5.0, "mean_absolute_difference_in_changes_between_members_as_percent_of_their_mean_size": 1.5}, "BEEF-vdW against rev-vdW-DF2": {"on_each_member's_sign": {"agree": 6, "disagree": 0}, "on_each_pair's_order": {"agree": 5, "disagree": 0, "too_close_to_tell": 10}, "mean_difference": 0.172, "mean_absolute_difference_as_percent_of_the_mean_size": 18.3, "mean_absolute_difference_in_changes_between_members_as_percent_of_their_mean_size": 2.4}}}]}